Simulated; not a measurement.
{"formula": "Ba7Ta2Nb4O21", "space_group": "R-3m", "property": "orbital make-up of the electronic states", "method": {"name": "r²SCAN, with Löwdin's projections of the states", "program": "our DFT code", "known_error": "In our tests on 61 crystals, our DFT code and VASP agreed within 0.05 eV on a centre and 1 point on a share nine times in ten, but another choice of orbitals often changes a share by 10 to 60% of itself, and typically moves a centre by 0.1 eV, or by 0.3 for an early metal's d and 0.7 for a metal's p."}, "notes": ["Our DFT code projects the states on free atoms' orbitals, made orthogonal by Löwdin's method, and our own script averages over energy, so counts and shares are approximate.", "A shell's centre is the mean energy of the middle 80% of its filled states, over all its element's atoms, and its marks are the means around their 10% and 90% points. Its count includes its share of the bonds, so a formally empty shell has one too.", "What a shell has below the lowest energy that is counted, as in the 2s bands of N, O and F, is left out, so its count can be short.", "Energies are from the Fermi level, and states are counted down to −12 eV, or −17 for Ba 5p. A shell may have gaps between its marks, so its centre is a mean and needn't be a level. Weight in a distant band can pull a mark far out, and the centre too.", "Densities of states are of both spins, and are converged to about 5%, except beside narrow peaks and in dips. Those at the Fermi level are averaged over about 0.1 eV, so beside a steep edge they take in its tail.", "The rest of the states lies in shells that aren't named, such as most elements' outer s, or in no orbital, as between the atoms. Most metals' empty p shells aren't projected on, so their neighbours' counts and shares take in part of that weight.", "The empty d shell of Ba is projected on for the shares, and not for the counts.", "The d shell of Ba is wide enough to take in part of the neighbours' states, so its weight at the Fermi level can be too high.", "These states are calculated without spin–orbit coupling, which would split Ba 5p and Ta 5d.", "The remaining notes are on the crystal's structure and ground state.", "Without a U, r²SCAN can turn an insulating oxide or halide with moments into a metal.", "r²SCAN can give a metal moments that are too large, or that the real one lacks, and can choose the wrong order."], "caution": "The crystal's structure or ground state is in some doubt; see the notes after the results.", "structure": {"cell": {"a": 5.805, "c": 49.665}, "sites": [["Ba", "3a", 0, 0, 0], ["Ba", "6c", 0, 0, 0.1498], ["Ba", "6c", 0, 0, 0.2355], ["Ba", "6c", 0, 0, 0.3819], ["Ta", "6c", 0, 0, 0.0722], ["Nb", "6c", 0, 0, 0.31], ["Nb", "6c", 0, 0, 0.4562], ["O", "9e", 0.5, 0, 0], ["O", "18h", 0.1634, 0.8366, 0.4731], ["O", "18h", 0.1644, 0.8356, 0.0931], ["O", "18h", 0.1642, 0.8358, 0.953]], "relaxed_in": "r²SCAN", "starting_structure": "a guess, made by putting other elements into another crystal's structure, and relaxing or resizing it with learned potentials"}, "values": {"filled_shells": {"Ba 5p": {"electrons_per_atom": 5.9, "centre_eV": -13.46, "lower_mark_eV": -13.8, "upper_mark_eV": -11.9}, "Ta 5d": {"electrons_per_atom": 2.4, "centre_eV": -6.43, "lower_mark_eV": -7.6, "upper_mark_eV": -4.0}, "Nb 4d": {"electrons_per_atom": 2.7, "centre_eV": -5.8, "lower_mark_eV": -7.6, "upper_mark_eV": -1.3}, "O 2p": {"electrons_per_atom": 5.0, "centre_eV": -5.1, "lower_mark_eV": -7.1, "upper_mark_eV": -3.7}}, "states_at_the_fermi_level_per_eV_per_atom": 0.14, "mean_states_per_eV_per_atom_in_ranges_from_the_fermi_level": {"−1.5 to 0 eV": 0.039, "−0.3 to 0 eV": 0.12, "0 to 0.3 eV": 0.11, "0 to 1.5 eV": 0.22}, "shares_at_the_fermi_level_percent": {"Nb 4d": 71, "O 2p": 13, "Ta 5d": 12, "Ba 5d": 3, "the rest": 2}, "states_at_the_fermi_level_per_eV_per_atom_of_its_element": {"Ba 5d": 0.02, "Ta 5d": 0.28, "Nb 4d": 0.82, "O 2p": 0.028}}, "ground_state": {"method": "r²SCAN", "program": "our DFT code", "energy_above_hull_meV_per_atom": 5, "magnetic_order": "ferromagnetic", "kind_of_order_is_decided_in_this_method": false}, "notes_on_the_results": {"notes": ["Within 1.5 eV of the Fermi level the density of states, per eV and atom and averaged over about 0.1 eV, is highest (0.46) at the upper end of that range. Unaveraged, it is under 0.002, as in a gap or a very light band, from about −3.22 to −0.57 eV.", "The remaining notes are on the crystal's structure and ground state.", "The magnetic order is undecided, since the lowest states are too close to rank with confidence.", "The ground state's Fermi level lies about 0.6 eV above a gap of about 2.6 eV, with 2 electrons between them for every 34 atoms."]}, "run_times": {"this_property": ["Our DFT code, r²SCAN single point with density of states, 4 runs (34 atoms, 13×13×13 k-mesh for the density of states, spin-polarised): from 5.7 min (7×7×7 k-mesh) to 10 min (11×11×11 k-mesh) on 16 vCPUs (AMD EPYC), summing to 32 min.", "Of these, the runs added for the analysis of the shells (methods run: r²SCAN) used 4.3 vCPU-hours.", "Of these, the runs added for the analysis of the Fermi level (methods run: r²SCAN) used 4.3 vCPU-hours.", "A calculation may also rest on runs that weren't added for it."]}}